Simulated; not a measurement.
{"series": "Single impacts of Ar at 35 eV on amorphous Al₂O₃, along the normal, aimed at a point 0.1 Å from the highest atom", "what_changes": "the surface's ending or coverage, and with it the atoms at the aim", "about": "These values are gathered from the members' own records, and the series may have further members that aren't given here. A pair of members is compared in the methods that have both. The methods disagree on it if two put it in opposite orders, each by more than any stated margin, and it's otherwise too close to tell if one is within that margin. Signs are counted likewise. A percentage is null where the mean size is within the margin. Agreement between methods doesn't show that they're right.", "quantities": [{"quantity": "the share of its energy that the projectile takes away, in %", "methods_and_checks": ["Each value is from one trajectory of a neutral atom into a slab at rest, by Born–Oppenheimer dynamics in VASP in the functional that is named. It hasn't been checked against measurements. The periodic cells are small, which can change what leaves and the damage. Such cells were tested against much larger ones with Ar, on a learned potential. Where either cell lost an atom off its top, both lost as many in about 70%. The counts of broken bonds differed by 28% of their mean. Bonds are judged by distance."], "members": [{"member": "a rearranged form of amorphous Al₂O₃ with F", "note": "In r²SCAN: The Ar is reflected, and keeps 1.22 eV (3.5% of its energy). Nothing else leaves within 334 fs. Once relaxed, atoms of the slab that have moved by over 1 Å: 1 Al and 1 F (the deepest began level with the host's top). The furthest move is 3.19 Å. Bonds between its remaining atoms that are broken: 2 Al–F. New ones: 2 Al–F and 1 Al–O (1.76 to 1.97 Å).", "r²SCAN": 3.5}, {"member": "bare amorphous Al₂O₃", "note": "In r²SCAN: The Ar is reflected, and keeps 0.74 eV (2.1% of its energy). Nothing else leaves within 388 fs. Once relaxed, atoms of the slab that have moved by over 1 Å: 2 O (the deepest began 2.6 Å beneath the host's top). The furthest move is 3.71 Å. Bonds between its remaining atoms that are broken: 5 Al–O. New ones: 7 Al–O (1.74 to 2.08 Å). Its own record lists a doubt.", "r²SCAN": 2.1}]}, {"quantity": "the projectile's greatest depth beneath the top layer of Al atoms, in Å", "methods_and_checks": ["Each value is from one trajectory of a neutral atom into a slab at rest, by Born–Oppenheimer dynamics in VASP in the functional that is named. It hasn't been checked against measurements. That layer's height is the one above which the slab at rest has about one such atom per 30 Å²."], "members": [{"member": "a rearranged form of amorphous Al₂O₃ with F", "note": "Its highest Al, which is bonded to 3 O and 1 F, lies 0.9 Å above that layer, and its highest atom of any kind 2.3 Å.", "r²SCAN": -0.92}, {"member": "bare amorphous Al₂O₃", "note": "Its highest Al, which is bonded to 3 O, lies 0.8 Å above that layer, and its highest atom of any kind 1.3 Å. Its own record lists a doubt.", "r²SCAN": -0.75}]}, {"quantity": "the greatest kinetic energy of any of the slab's atoms, in eV", "methods_and_checks": ["Each value is from one trajectory of a neutral atom into a slab at rest, by Born–Oppenheimer dynamics in VASP in the functional that is named. It hasn't been checked against measurements."], "members": [{"member": "a rearranged form of amorphous Al₂O₃ with F", "r²SCAN": 22.69}, {"member": "bare amorphous Al₂O₃", "note": "Its own record lists a doubt.", "r²SCAN": 18.09}]}, {"quantity": "the potential energy at the step with the greatest force on the projectile, in eV", "methods_and_checks": ["Single points in VASP on structures from one r²SCAN trajectory for each member, counted from the slab at rest and the projectile far away. All the methods share those structures, and what an impact leaves is partly chance, so their agreement doesn't make a jump between members a trend. No such energy has been checked against a measurement."], "members": [{"member": "a rearranged form of amorphous Al₂O₃ with F", "r²SCAN": 13.88, "r²SCAN+rVV10": 13.79, "PBEsol": 13.19, "RPBE": 14.1}, {"member": "bare amorphous Al₂O₃", "note": "Its own record lists a doubt.", "r²SCAN": 12.53, "r²SCAN+rVV10": 12.39, "PBEsol": 11.72, "RPBE": 12.8}], "agreement": {"margin": 0.2, "all methods": {"on_each_member's_sign": {"agree": 2, "disagree": 0}, "on_each_pair's_order": {"agree": 1, "disagree": 0}}, "r²SCAN+rVV10 against r²SCAN": {"on_each_member's_sign": {"agree": 2, "disagree": 0}, "on_each_pair's_order": {"agree": 1, "disagree": 0}, "mean_difference": -0.115, "mean_absolute_difference_as_percent_of_the_mean_size": 0.9, "mean_absolute_difference_in_changes_between_members_as_percent_of_their_mean_size": 3.7}, "PBEsol against r²SCAN": {"on_each_member's_sign": {"agree": 2, "disagree": 0}, "on_each_pair's_order": {"agree": 1, "disagree": 0}, "mean_difference": -0.75, "mean_absolute_difference_as_percent_of_the_mean_size": 5.7, "mean_absolute_difference_in_changes_between_members_as_percent_of_their_mean_size": 8.9}, "RPBE against r²SCAN": {"on_each_member's_sign": {"agree": 2, "disagree": 0}, "on_each_pair's_order": {"agree": 1, "disagree": 0}, "mean_difference": 0.245, "mean_absolute_difference_as_percent_of_the_mean_size": 1.9, "mean_absolute_difference_in_changes_between_members_as_percent_of_their_mean_size": 3.7}}}, {"quantity": "the lasting energy of the relaxed slab and of all that left it, in eV", "methods_and_checks": ["Single points in VASP on structures from one r²SCAN trajectory for each member, counted from the slab at rest and the projectile far away. All the methods share those structures, and what an impact leaves is partly chance, so their agreement doesn't make a jump between members a trend. No such energy has been checked against a measurement. The periodic cells are small, which can change what leaves and the damage. Such cells were tested against much larger ones with Ar, on a learned potential. Where either cell lost an atom off its top, both lost as many in about 70%. The counts of broken bonds differed by 28% of their mean. Bonds are judged by distance."], "members": [{"member": "a rearranged form of amorphous Al₂O₃ with F", "r²SCAN": 1.62, "r²SCAN+rVV10": 1.58, "PBEsol": 1.45, "RPBE": 1.66}, {"member": "bare amorphous Al₂O₃", "note": "Its own record lists a doubt.", "r²SCAN": 1.79, "r²SCAN+rVV10": 1.75, "PBEsol": 1.59, "RPBE": 1.81}], "agreement": {"margin": 0.3, "all methods": {"on_each_member's_sign": {"agree": 2, "disagree": 0}, "on_each_pair's_order": {"agree": 0, "disagree": 0, "too_close_to_tell": 1}}, "r²SCAN+rVV10 against r²SCAN": {"on_each_member's_sign": {"agree": 2, "disagree": 0}, "on_each_pair's_order": {"agree": 0, "disagree": 0, "too_close_to_tell": 1}, "mean_difference": -0.04, "mean_absolute_difference_as_percent_of_the_mean_size": 2.3, "mean_absolute_difference_in_changes_between_members_as_percent_of_their_mean_size": null}, "PBEsol against r²SCAN": {"on_each_member's_sign": {"agree": 2, "disagree": 0}, "on_each_pair's_order": {"agree": 0, "disagree": 0, "too_close_to_tell": 1}, "mean_difference": -0.185, "mean_absolute_difference_as_percent_of_the_mean_size": 10.9, "mean_absolute_difference_in_changes_between_members_as_percent_of_their_mean_size": null}, "RPBE against r²SCAN": {"on_each_member's_sign": {"agree": 2, "disagree": 0}, "on_each_pair's_order": {"agree": 0, "disagree": 0, "too_close_to_tell": 1}, "mean_difference": 0.03, "mean_absolute_difference_as_percent_of_the_mean_size": 1.8, "mean_absolute_difference_in_changes_between_members_as_percent_of_their_mean_size": null}}}]}